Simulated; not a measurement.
{"property": "nucleation of a metal on a surface: a small cluster, flat against heaped", "metal": "Au", "atoms": 6, "substrate": "Ru(0001)", "series": ["Au clusters on Ru(0001), by the number of atoms", "Clusters of 6 atoms on Ru(0001), by the metal", "Clusters of 6 Au atoms, by the substrate"], "slab": "The slab was cut from the bulk crystal, and its lowest 32 atoms are held. Its cell has 64 atoms.", "method": "Plane-wave PAW DFT, with a dipole correction, a 3×3 k-mesh and 0.15 eV of Gaussian smearing, from which the energies are extrapolated to none. r²SCAN+rVV10 (cutoff 450 eV) chose the structures. RPBE (420 eV) and PBEsol (420 eV) relaxed those again wherever they give a value, with no wider search. Each of these has its own lattice constant, with r²SCAN+rVV10's c/a. In the DFT code each final energy had a search for lower electronic states with collinear spins, which doesn't try every magnetic order. There is no spin–orbit, zero-point or thermal term, and no vibrations were calculated. The free atom is in each method's lowest state, which needn't be the real atom's.", "search": "The learned potentials PET-MAD-S v1.6.0 and PET-OMat-S v1.0.0 (with D3) relaxed 200 random, grown and altered starts, and any that split or came within 4.3 Å of its periodic image was dropped. r²SCAN+rVV10 at 450 eV on a 2×2 k-mesh shifted off Γ began to relax 20 of their low structures, and went on with 8, of which 4 had the full settings. A potential also chose some of the relaxations' steps, but every structure here ends on DFT's own forces (at most 0.06 eV/Å, or 0.08 in the other relaxed methods).", "definitions": "A cluster is heaped if an atom sits on top of others, or stands over 1.2 Å above one and clearly further from the slab, so an upright one counts. Any other is called flat, and can be tilted, puckered or even three-dimensional. Either may be a saddle. One under which a bond of the slab has parted counts apart, as reacted. Reactions, alloying and defects weren't searched for. But for their difference, the energies are of the lower of flat and heaped, and a positive binding is a gain.", "known_errors": "This method missed our own marks against measurements. In r²SCAN+rVV10, dimers' binding on metals had a median error of 47% (0.09 eV; always guessing the measured median gives 34%), too strong in 6 of 14, with the right sign in 10 of 11 changes over 0.1 eV. Lone atoms' binding, nearly all on metals, had a median error of 26% (0.53 eV; always guessing the measured median gives 15%), too strong in 21 of 26, with the right sign in 48 of 62 changes over 0.1 eV. Whether the flat cluster of six is the lower gave the observed wetting in 50 of 59 pairs, and wrongly said 'wets' in 9 and 'does not wet' in 0, while guessing that metals alone are wetted gets 50. No nitride, silica or passivated face was among these. A search of twice the effort from another seed, on 25 random pairs of this sort, ended over 0.1 eV lower for 8 of 129 structures and as much higher for 1 (by at most 1.2 eV, or 11% of that one's binding against free atoms). It found 6 forms that the first hadn't, and missed 3. With a denser mesh (and a metal one layer thicker) or a wider sheet, the binding per atom of 12 clusters of four against free atoms moved by at most 0.09 eV (2%). Heaped less flat moved by at most 0.11 eV (10% of its mean size), but for one case whose new search missed the lowest heap, by 2.0 eV.", "doubts": ["Some of these results are doubtful; see the notes after them."], "energies_eV": {"heaped less flat, for the whole cluster (positive if flat is lower)": {"r²SCAN+rVV10": 0.48, "RPBE": 0.37, "PBEsol": 0.49}, "binding per atom, against lone adatoms": {"r²SCAN+rVV10": 0.18, "RPBE": 0.0, "PBEsol": 0.19}, "binding of the last atom, against a lone adatom": {"r²SCAN+rVV10": 0.29, "RPBE": 0.04, "PBEsol": 0.3}, "energy per atom over the bulk metal": {"r²SCAN+rVV10": -0.11, "RPBE": -0.3, "PBEsol": -0.14}, "binding per atom, against free atoms": {"r²SCAN+rVV10": 3.93, "RPBE": 2.75, "PBEsol": 3.87}, "binding against two clusters, of 4 and 2 atoms": {"r²SCAN+rVV10": 0.47, "RPBE": 0.03, "PBEsol": 0.5}, "binding against two clusters, of 3 and 3 atoms": {"r²SCAN+rVV10": 0.38, "RPBE": -0.09, "PBEsol": 0.43}}, "agreement_on_the_sign": {"heaped less flat, for the whole cluster (positive if flat is lower)": "all 3 methods agree", "binding per atom, against lone adatoms": "too close to tell, as a value is within 0.04 eV of zero"}, "structures_in_r²SCAN+rVV10": {"surface_cell_ang": [[10.79, 0.0], [5.39, 9.34]], "flat": {"shape": "planar", "raised_atoms": 0, "distances_between_neighbours_ang": [2.78, 2.78, 2.8, 2.83, 2.84, 2.84, 2.85, 2.85, 2.91], "each_atom's_nearest_in_the_slab_ang": ["Ru 2.71, Ru 2.77, Ru 2.80", "Ru 2.67, Ru 2.76, Ru 2.76", "Ru 2.70, Ru 2.71, Ru 2.80", "Ru 2.70, Ru 2.76, Ru 2.81", "Ru 2.69, Ru 2.76, Ru 2.82", "Ru 2.84, Ru 2.87, Ru 2.92"], "heights_over_the_clean_slab's_highest_atom_but_H_ang": [2.26, 2.23, 2.24, 2.26, 2.26, 2.41], "largest_move_of_a_slab_atom_but_H_ang": 0.04, "bader_charge_e": -1.22, "atoms'_Hirshfeld_moments_muB": [0.0, 0.0, 0.0, 0.0, 0.0, 0.0], "moment_of_the_cell_muB": 0.0, "work_function_eV": 4.68, "binding_within_the_cluster_lifted_off_and_frozen_eV": 11.39, "binding_of_that_frozen_cluster_to_the_slab_eV": 12.19, "distance_to_its_periodic_image_ang": 5.2, "atoms_from_its_middle_ang": ["Au 1.62 -2.05 -0.01", "Au 3.03 0.42 -0.05", "Au -1.14 2.85 -0.04", "Au -2.58 0.39 -0.02", "Au -1.18 -2.07 -0.02", "Au 0.26 0.45 0.13"], "nearest_slab_atoms_ang": ["Ru 4.29 1.17 -2.28", "Ru -1.14 -3.53 -2.28", "Ru -2.48 3.52 -2.28", "Ru -3.84 1.16 -2.28", "Ru 0.23 3.52 -2.27", "Ru 1.59 -3.53 -2.28", "Ru 2.95 -1.20 -2.28", "Ru -2.50 -1.20 -2.27", "Ru 1.58 1.18 -2.27", "Ru 0.23 -1.19 -2.29", "Ru -1.12 1.17 -2.28"]}, "heaped": {"shape": "three-dimensional", "raised_atoms": 1, "distances_between_neighbours_ang": [2.67, 2.75, 2.75, 2.81, 2.83, 2.83, 2.9, 2.9, 2.94, 2.94], "each_atom's_nearest_in_the_slab_ang": ["Ru 3.76", "Ru 2.66, Ru 2.75, Ru 2.81", "Ru 2.66, Ru 2.75, Ru 2.81", "Ru 2.65, Ru 2.80, Ru 2.81", "Ru 2.65, Ru 2.80, Ru 2.81", "Ru 2.65, Ru 2.78, Ru 2.78"], "heights_over_the_clean_slab's_highest_atom_but_H_ang": [3.6, 2.23, 2.23, 2.26, 2.26, 2.22], "largest_move_of_a_slab_atom_but_H_ang": 0.05, "bader_charge_e": -1.15, "atoms'_Hirshfeld_moments_muB": [0.0, 0.0, 0.0, 0.0, 0.0, 0.0], "moment_of_the_cell_muB": 0.0, "work_function_eV": 4.94, "binding_within_the_cluster_lifted_off_and_frozen_eV": 11.32, "binding_of_that_frozen_cluster_to_the_slab_eV": 11.79, "distance_to_its_periodic_image_ang": 5.8, "atoms_from_its_middle_ang": ["Au 0.02 0.01 1.13", "Au -0.94 -2.16 -0.23", "Au -2.34 0.27 -0.23", "Au -0.61 2.50 -0.21", "Au 1.86 -1.78 -0.21", "Au 2.00 1.16 -0.25"], "nearest_slab_atoms_ang": ["Ru 1.89 -0.46 -2.50", "Ru 0.55 1.87 -2.50", "Ru 3.24 1.87 -2.48", "Ru -2.21 -2.85 -2.47", "Ru -3.57 -0.49 -2.47", "Ru 0.54 -2.83 -2.45", "Ru -2.19 1.88 -2.45", "Ru 3.22 -2.82 -2.43", "Ru -0.83 4.20 -2.43", "Ru -0.85 -0.49 -2.49"]}}, "lone_adatom": {"binding_against_the_free_atom_eV": {"r²SCAN+rVV10": 3.75, "RPBE": 2.75, "PBEsol": 3.68}, "in_r²SCAN+rVV10": {"each_atom's_nearest_in_the_slab_ang": ["Ru 2.68, Ru 2.68, Ru 2.68"], "heights_over_the_clean_slab's_highest_atom_but_H_ang": [2.17], "largest_move_of_a_slab_atom_but_H_ang": 0.02, "bader_charge_e": -0.27, "atoms'_Hirshfeld_moments_muB": [0.0], "moment_of_the_cell_muB": 0.0, "work_function_eV": 4.89}}, "free_atom's_unpaired_electrons": {"r²SCAN+rVV10": 1.0, "RPBE": 1.0, "PBEsol": 1.0}, "bulk_metal_cohesive_energy_eV": {"r²SCAN+rVV10": 3.82, "RPBE": 2.46, "PBEsol": 3.73}, "clean_slab_in_r²SCAN+rVV10": {"work_function_eV": 5.15}, "other_runs": "Those of the lone adatom, the clean slab and the other references are in this pair's record of two atoms, and each smaller cluster's in its own.", "notes_on_the_results": {"doubts": ["With 4, 5 and 6 Au a learned potential gave a lower structure that came too near its periodic image, such as an endless chain, so a larger cell may hold a lower and longer shape.", "The program questioned the state or energy of the lone adatom in r²SCAN+rVV10 (unconfirmed_nonmagnetic_state) and the flat cluster in r²SCAN+rVV10 (unconfirmed_nonmagnetic_state)."]}, "run_times": ["search for a cluster's structures on the learned potential PET-MAD-S v1.6.0 (70 atoms): 494 s on 8 vCPUs (AMD EPYC).", "search for a cluster's structures on the learned potential PET-OMat-S v1.0.0 (70 atoms): 236 s on 8 vCPUs (AMD EPYC).", "r²SCAN+rVV10 points of a first look at a cluster (first steps chosen on PET-MAD-S v1.6.0, corrected to them), in the DFT code, 11 runs (70 atoms): 64 to 88 s each on 8 vCPUs (AMD EPYC).", "r²SCAN+rVV10 points of a first look at a cluster (first steps chosen on PET-OMat-S v1.0.0, corrected to them), in the DFT code, 9 runs (70 atoms): 64 to 91 s each on 8 vCPUs (AMD EPYC).", "r²SCAN+rVV10 points that relax a cluster, with the search for lower states (first steps chosen on PET-OMat-S v1.0.0, corrected to them), in the DFT code, 3 runs (70 atoms): 889 to 1,251 s each on 16 vCPUs (AMD EPYC).", "r²SCAN+rVV10 points that relax a cluster, with the search for lower states (first steps chosen on PET-MAD-S v1.6.0, corrected to them), in the DFT code (70 atoms): 916 s on 16 vCPUs (AMD EPYC).", "RPBE points that relax a cluster, with the search for lower states (first steps chosen on PET-OMat-S v1.0.0, corrected to them), in the DFT code (70 atoms): 203 s on 16 vCPUs (AMD EPYC).", "PBEsol points that relax a cluster, with the search for lower states (first steps chosen on PET-OMat-S v1.0.0, corrected to them), in the DFT code (70 atoms): 207 s on 16 vCPUs (AMD EPYC).", "r²SCAN+rVV10 single points of a cluster lifted off its slab, with the search for lower states, in the DFT code, 2 runs (6 atoms): 45 to 47 s each on 8 vCPUs (AMD EPYC).", "RPBE points that relax a cluster, with the search for lower states (first steps chosen on PET-MAD-S v1.6.0, corrected to them), in the DFT code (70 atoms): 221 s on 16 vCPUs (AMD EPYC).", "PBEsol points that relax a cluster, with the search for lower states (first steps chosen on PET-MAD-S v1.6.0, corrected to them), in the DFT code (70 atoms): 227 s on 16 vCPUs (AMD EPYC)."]}